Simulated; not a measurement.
{"formula": "Fr2LiNbSe4", "space_group": "Fddd", "property": "orbital make-up of the electronic states", "method": {"name": "r²SCAN+rVV10, with Löwdin's projections of the states", "program": "our DFT code", "known_error": "In our tests on 61 crystals, our DFT code and VASP agreed within 0.05 eV on a centre and 1 point on a share nine times in ten, but another choice of orbitals often changes a share by 10 to 60% of itself, and typically moves a centre by 0.1 eV, or by 0.3 for an early metal's d and 0.7 for a metal's p."}, "notes": ["Our DFT code projects the states on free atoms' orbitals, made orthogonal by Löwdin's method, and our own script averages over energy, so counts and shares are approximate.", "A shell's centre is the mean energy of the middle 80% of its filled states, over all its element's atoms, and its marks are the means around their 10% and 90% points. Its count includes its share of the bonds, so a formally empty shell has one too.", "Energies are from the valence-band top, and states are counted down to −17 eV. A shell may have gaps between its marks, so its centre is a mean and needn't be a level. Weight in a distant band can pull a mark far out, and the centre too.", "The shares of the highest filled and the lowest empty state are means over any states that are degenerate with them. Those within 0.3 eV can differ, since a flatter band nearby can outweigh that state.", "The rest of the states lies in shells that aren't named, such as most elements' outer s, or in no orbital, as between the atoms. Most metals' empty p shells aren't projected on, so their neighbours' counts and shares take in part of that weight.", "These states are calculated without spin–orbit coupling, which would split Se 4p.", "The remaining notes are on the crystal's structure and ground state.", "Nearly all the compounds of Fr from which the hull is built are copies of like elements' compounds, so a missing competing phase is likelier than usual.", "The gap in r²SCAN+rVV10 is typically 20 to 30% too narrow, by our tests."], "structure": {"origin_choice": 2, "cell": {"a": 6.213, "b": 14.368, "c": 25.715}, "sites": [["Fr", "16g", 0.125, 0.125, 0.447], ["Li", "8a", 0.125, 0.125, 0.125], ["Nb", "8b", 0.125, 0.125, 0.625], ["Se", "32h", 0.1051, 0.28, 0.9282]], "relaxed_in": "r²SCAN+rVV10", "starting_structure": "a guess, made by putting other elements into another crystal's structure, with its cell estimated from like compounds, by learned potentials and a fit to DFT's volumes"}, "values": {"filled_shells": {"Nb 4d": {"electrons_per_atom": 4.0, "centre_eV": null, "lower_mark_eV": null, "upper_mark_eV": -1.6}, "Se 4p": {"electrons_per_atom": 4.8, "centre_eV": -1.38, "lower_mark_eV": -2.4, "upper_mark_eV": -0.3}}, "shares_within_0.3_eV_of_the_valence_band_top_percent": {"Se 4p": 97, "Nb 4d": 1, "the rest": 2}, "shares_within_0.3_eV_of_the_conduction_band_bottom_percent": {"Nb 4d": 63, "Se 4p": 24, "the rest": 13}, "shares_of_the_highest_filled_state_percent": {"Se 4p": 99, "the rest": 1}, "shares_of_the_lowest_empty_state_percent": {"Nb 4d": 64, "Se 4p": 20, "the rest": 15}}, "ground_state": {"method": "r²SCAN+rVV10", "program": "our DFT code", "energy_above_hull_meV_per_atom": 0, "magnetic_order": "none"}, "notes_on_the_results": {"notes": ["Part of Nb 4d lies far down, among the s bands, which pull its lower mark down to −6.7 eV, and can pull its centre too, which comes out at −2.06 eV, so neither is given as a value."]}, "run_times": {"this_property": ["Our DFT code, r²SCAN+rVV10 single point with density of states (16 atoms, 5×5×5 k-mesh, 10×10×10 k-mesh for the density of states): 3.4 min on 16 vCPUs (Intel Xeon)."]}}